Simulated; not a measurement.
{"material": "P-3m1 La₂O₂Se(01-11) on Pmn2₁ Cu₂MgSiS₄(110)", "family": "junctions of semiconductors and insulators", "design": {"substrate": "Cu2MgSiS4", "film": "La2O2Se", "fit": 1}, "method": "One abrupt interface between two stoichiometric slabs in vacuum, at 0 K, with the film strained to the substrate. Indices are on the axes of each space group's standard setting. Each crystal was relaxed beforehand in r²SCAN+rVV10 in VASP. The learned potential PET-MAD ranked its faces and endings, and with D3 chose the arrangement, and but for magnetic metals and some other magnets set the film's thinning and inner displacements and each slab's far face, which DFT holds as they are. r²SCAN+rVV10 in our DFT code (PAW, 480 eV, dipole correction) relaxed up to 6 Å on each side of the interface, and the same atoms of each slab alone, for up to three pairs of endings. The values are those of the pair with the highest work of separation less the cost of its two cuts, which is the potential's less what the bare slabs gain in DFT. Band edges are those of the unstrained bulk crystals in HSE06, plus any spin–orbit shift from r²SCAN in VASP, lined up by the atoms' potentials in each slab's middle, and followed to the interface along any field there.", "check_against_measurements": {"summary": "The valence offsets were compared with published measurements on 103 pairs, whatever face was measured, and the conduction offsets on 40, many of them derived from measured gaps. They were 0.91 and 0.93 eV off (root mean square). Half of the valence offsets were within 0.38 eV, but 19 missed by over 1 eV, and the worst by 3.9 eV. Sorted afterwards, those with a face that is said to be made neutral by a partly filled plane, or with a warning of a field, did no better than predicting no change, and those with a gap of over 6 eV were about 1.2 eV off. The work and the dipole are unchecked. About a fifth of the library was added after this comparison: most of its magnets, ordered alloys and semimetals, every crystal of over 24 atoms, and those with Pr, Nd or a noble gas.", "properties": {"valence offset": {"bar": "missed, with a mean error in a change of 0.92 eV, against a bar of 0.35 and 1.76 for predicting no change", "least_change_taken_as_resolved": "0.95 eV"}, "conduction offset": {"bar": "missed, with a mean error in a change of 0.70 eV, against a bar of 0.35 and 1.42 for predicting no change", "least_change_taken_as_resolved": "0.95 eV"}}}, "warnings": ["Nothing tests how far the two crystals would react in time, or whether this interface could be grown. Other faces, endings or oxygen contents can give very different values."], "substrate": {"formula": "Cu2MgSiS4", "space_group": "Pmn2_1", "lattice_lengths_A": [7.507, 6.385, 6.154], "face": "(110)", "cells_in_the_ending": 1, "outer_planes_before_relaxing": "MgS, CuS at 0.4 Å, CuS at 1.2 Å, SiS at 1.7 Å", "on_the_relaxed_bare_face": "each element's outermost atom lies at a depth of 0.0 Å for S, 0.8 Å for Mg, 0.9 Å for Cu and 1.6 Å for Si", "hse06_gap_eV": 3.11, "r2scan_rvv10_gap_without_spin_orbit_coupling_eV": 2.24, "spin_orbit_coupling_included": true, "bare_ionisation_energy_eV": 5.81, "bare_electron_affinity_eV": 2.71}, "film": {"formula": "La2O2Se", "space_group": "P-3m1", "lattice_lengths_A": [4.074, 4.074, 7.153], "face": "(01-11)", "cells_in_the_ending": 1, "outer_planes_before_relaxing": "O, La₂Se at 0.9 Å, O at 1.8 Å", "on_the_relaxed_bare_face": "each element's outermost atom lies at a depth of 0.0 Å for O, 0.6 Å for Se and 0.6 Å for La", "note": "The lattice lengths are the unstrained crystal's, and the bare levels the strained film's.", "hse06_gap_eV": 3.26, "r2scan_rvv10_gap_without_spin_orbit_coupling_eV": 2.71, "spin_orbit_coupling_included": true, "bare_ionisation_energy_eV": 5.18, "bare_electron_affinity_eV": 1.92}, "fit": "4 cells of La₂O₂Se(01-11) on 2 of Cu₂MgSiS₄(110), with [10-1-1] along [1-10], in 121.3 Å² and 248 atoms; the film is strained by −1.8% and −4.9% in the plane and +2.5% along its normal", "values": {"valence_offset_eV": -0.29, "conduction_offset_eV": -0.13, "work_of_separation_J_per_m2": 0.68, "shortest_distance_across_A": 1.93, "interface_dipole_eV": -0.92, "alignment": "between types I and II, as the two conduction edges are nearly level"}, "standard_errors": {}, "definitions": {"valence_offset_eV": "The film's valence edge less the substrate's.", "conduction_offset_eV": "The film's conduction edge less the substrate's.", "work_of_separation_J_per_m2": "The energy to part the interface into two relaxed slabs, with the film still strained.", "shortest_distance_across_A": "The shortest distance between an atom of the substrate and one of the film.", "interface_dipole_eV": "How far joining raises the film's levels against the substrate's, from where a common vacuum level puts them."}, "search": ["the learned potential PET-MAD, with D3's dispersion, relaxed 32 placings, and has a work of separation of 0.74 J/m² for this one", "Cu₂MgSiS₄ ends, before relaxing and in one cell of its face, in MgS, CuS at 0.4 Å, CuS at 1.2 Å, SiS at 1.7 Å", "La₂O₂Se ends, before relaxing and in one cell of its face, in O, La₂Se at 0.9 Å, O at 1.8 Å"], "other_endings": [], "bonding": "shortest distance across 1.93 Å (O–Mg, the film's atom first); contacts within 1.17 times their covalent radii and 0.7 Å of both atoms' shortest: O–Mg 0.8 per nm² at 1.93 Å, O–Cu 0.8 per nm² at 2.01 Å, Se–Cu 0.8 per nm² at 2.53 Å, Se–Mg 0.8 per nm² at 2.57 Å, La–S 4.1 per nm² at 2.93–3.54 Å", "structure": {"cell_A": [[0.0, 9.855, 0.0], [-12.308, 0.0, 0.0], [0.0, 0.0, 51.2]], "symbols": "Mg S Cu S Cu S Si S S Si S Cu S Cu S Mg Mg S Cu S Cu S Si S S Si S Cu S Cu S Mg Mg S Cu S Cu S Si S S Si S Cu S Cu S Mg Mg S Cu S Cu S Si S S Si S Cu S Cu S Mg Mg S Cu S Cu S Si S S Si S Cu S Cu S Mg Mg S Cu S Cu S Si S S Si S Cu S Cu S Mg Mg S Cu S Cu S Si S S Si S Cu S Cu S Mg Mg S Cu S Cu S Si S S Si S Cu S Cu S Mg O La Se La O O La Se La O O La Se La O O La Se La O O La Se La O O La Se La O O La Se La O O La Se La O O La Se La O O La Se La O O La Se La O O La Se La O O La Se La O O La Se La O O La Se La O O La Se La O O La Se La O O La Se La O O La Se La O O La Se La O O La Se La O O La Se La O O La Se La O O La Se La O", "substrate_atoms": 128, "positions_from_the_learned_potential_A": [[-6.44, 2.69, 7.44], [-2.51, 2.24, 6.67], [-3.21, 4.13, 7.62], [-5.32, 4.79, 7.19], [-0.32, 8.84, 8.47], [-2.39, 8.83, 7.8], [-3.06, 0.91, 8.25], [-5.22, 0.84, 8.33], [-2.07, 5.45, 9.0], [-6.08, 5.38, 9.09], [-5.28, 7.3, 9.5], [-2.97, 7.52, 9.54], [-2.31, 1.63, 10.17], [-0.02, 1.81, 10.19], [-5.48, 3.97, 10.62], [-3.02, 3.94, 10.68], [-6.11, 8.14, 11.64], [-2.39, 8.08, 11.67], [-3.08, 0.38, 11.98], [-5.35, 0.58, 12.01], [-0.01, 4.71, 12.68], [-2.28, 4.77, 12.87], [-3.03, 6.75, 13.21], [-5.17, 6.68, 13.29], [-2.09, 1.3, 13.82], [-6.11, 1.23, 13.9], [-5.35, 3.2, 14.24], [-3.08, 3.27, 14.43], [-2.28, 7.39, 15.1], [-0.01, 7.59, 15.14], [-5.47, 9.76, 15.46], [-3.02, 9.7, 15.53], [-6.09, 3.99, 16.45], [-2.39, 3.93, 16.52], [-3.08, 6.1, 16.84], [-5.35, 6.3, 16.87], [-0.01, 0.57, 17.55], [-2.28, 0.64, 17.74], [-3.03, 2.61, 18.07], [-5.17, 2.54, 18.15], [-2.09, 7.01, 18.69], [-6.11, 6.94, 18.77], [-5.35, 8.92, 19.1], [-3.08, 8.98, 19.29], [-2.28, 3.26, 19.97], [-0.01, 3.46, 20.0], [-5.48, 5.61, 20.33], [-3.05, 5.53, 20.3], [-6.06, 9.68, 21.36], [-2.41, 9.64, 21.45], [-3.1, 1.96, 21.73], [-5.38, 2.18, 21.76], [-12.22, 6.12, 22.46], [-2.22, 6.3, 22.45], [-3.02, 8.2, 22.94], [-5.16, 8.21, 23.12], [-2.12, 2.99, 23.55], [-6.01, 2.83, 23.71], [-5.47, 4.82, 24.18], [-3.36, 4.83, 23.65], [-2.23, 8.57, 24.87], [-12.26, 8.78, 24.85], [-5.18, 1.43, 25.11], [-2.64, 1.09, 24.9], [-0.29, 2.69, 7.44], [-8.66, 2.24, 6.67], [-9.36, 4.13, 7.62], [-11.48, 4.79, 7.19], [-6.47, 8.84, 8.47], [-8.55, 8.83, 7.8], [-9.21, 0.91, 8.25], [-11.37, 0.84, 8.33], [-8.22, 5.45, 9.0], [-12.23, 5.38, 9.09], [-11.43, 7.3, 9.5], [-9.13, 7.52, 9.54], [-8.46, 1.63, 10.17], [-6.17, 1.81, 10.19], [-11.64, 3.97, 10.62], [-9.17, 3.94, 10.68], [-12.26, 8.14, 11.64], [-8.54, 8.08, 11.67], [-9.24, 0.38, 11.98], [-11.51, 0.58, 12.01], [-6.16, 4.71, 12.68], [-8.43, 4.77, 12.87], [-9.18, 6.75, 13.21], [-11.32, 6.68, 13.29], [-8.24, 1.3, 13.82], [-12.26, 1.23, 13.9], [-11.51, 3.2, 14.24], [-9.24, 3.27, 14.43], [-8.43, 7.39, 15.1], [-6.16, 7.59, 15.14], [-11.62, 9.76, 15.46], [-9.17, 9.7, 15.53], [-12.25, 3.99, 16.45], [-8.55, 3.93, 16.52], [-9.24, 6.1, 16.84], [-11.51, 6.3, 16.87], [-6.16, 0.57, 17.55], [-8.43, 0.64, 17.74], [-9.18, 2.61, 18.07], [-11.32, 2.54, 18.15], [-8.24, 7.01, 18.69], [-12.26, 6.94, 18.77], [-11.51, 8.92, 19.1], [-9.24, 8.98, 19.29], [-8.43, 3.26, 19.97], [-6.16, 3.46, 20.0], [-11.62, 5.6, 20.31], [-9.2, 5.53, 20.32], [-12.25, 9.76, 21.31], [-8.53, 9.69, 21.35], [-9.17, 2.02, 21.84], [-11.46, 2.23, 21.68], [-6.06, 6.21, 22.45], [-8.36, 6.32, 22.47], [-9.18, 8.27, 22.81], [-11.31, 8.18, 22.91], [-8.19, 2.85, 23.78], [-12.27, 2.93, 23.54], [-11.51, 4.79, 24.17], [-9.38, 4.72, 23.62], [-8.4, 8.87, 24.68], [-6.17, 9.23, 24.98], [-11.82, 1.3, 24.8], [-9.42, 1.18, 24.99], [-7.6, 4.06, 44.53], [-6.72, 1.97, 43.93], [-3.51, 6.23, 44.03], [-6.37, 5.68, 43.5], [-5.47, 3.63, 42.69], [-7.01, 1.53, 41.55], [-9.19, 1.93, 40.73], [-5.93, 6.28, 40.53], [-5.76, 3.21, 40.38], [-7.95, 3.59, 39.61], [-9.45, 1.54, 38.3], [-5.48, 6.86, 37.47], [-5.31, 3.81, 37.33], [-8.21, 3.23, 37.19], [-7.32, 1.16, 36.36], [-5.74, 6.49, 35.06], [-4.85, 4.42, 34.23], [-7.75, 3.84, 34.08], [-7.58, 0.79, 33.94], [-3.61, 6.11, 33.12], [-5.11, 4.05, 31.83], [-7.3, 4.44, 31.0], [-7.1, 1.38, 30.87], [-3.88, 5.73, 30.68], [-6.07, 6.13, 29.87], [-7.66, 4.04, 28.68], [-6.59, 2.01, 27.91], [-6.44, 8.79, 27.49], [-6.34, 5.73, 27.44], [-5.38, 3.73, 27.22], [-10.68, 6.53, 44.53], [-9.8, 4.44, 43.93], [-6.59, 8.7, 44.03], [-9.45, 8.14, 43.5], [-8.55, 6.1, 42.69], [-10.09, 3.99, 41.55], [-12.27, 4.39, 40.73], [-9.01, 8.74, 40.53], [-8.84, 5.67, 40.38], [-11.03, 6.06, 39.61], [-0.22, 4.0, 38.3], [-8.56, 9.32, 37.47], [-8.39, 6.28, 37.33], [-11.29, 5.69, 37.19], [-10.4, 3.62, 36.36], [-8.82, 8.95, 35.06], [-7.92, 6.88, 34.23], [-10.83, 6.3, 34.08], [-10.65, 3.26, 33.94], [-6.68, 8.57, 33.12], [-8.18, 6.52, 31.83], [-10.37, 6.89, 31.0], [-10.2, 3.84, 30.85], [-6.94, 8.18, 30.7], [-9.12, 8.57, 29.87], [-10.69, 6.5, 28.65], [-9.76, 4.46, 27.79], [-9.48, 1.39, 27.55], [-9.4, 8.11, 27.45], [-8.54, 6.08, 26.82], [-1.45, 8.99, 44.53], [-0.57, 6.9, 43.93], [-9.67, 1.31, 44.03], [-0.22, 0.75, 43.5], [-11.62, 8.56, 42.69], [-0.86, 6.46, 41.55], [-3.04, 6.86, 40.73], [-12.09, 1.35, 40.53], [-11.92, 8.14, 40.38], [-1.8, 8.52, 39.61], [-3.3, 6.46, 38.3], [-11.64, 1.93, 37.47], [-11.46, 8.74, 37.33], [-2.06, 8.16, 37.19], [-1.16, 6.08, 36.36], [-11.89, 1.56, 35.06], [-11.0, 9.35, 34.23], [-1.6, 8.77, 34.08], [-1.42, 5.72, 33.94], [-9.76, 1.18, 33.12], [-11.24, 8.96, 31.84], [-1.13, 9.35, 31.05], [-0.97, 6.31, 30.85], [-9.99, 0.78, 30.74], [-12.17, 1.17, 29.95], [-1.4, 8.95, 28.68], [-0.55, 6.89, 27.79], [-0.33, 3.86, 27.64], [-0.15, 0.8, 27.59], [-11.6, 8.55, 26.74], [-4.52, 1.6, 44.53], [-3.65, 9.37, 43.93], [-0.43, 3.77, 44.03], [-3.3, 3.21, 43.5], [-2.39, 1.17, 42.69], [-3.93, 8.92, 41.55], [-6.11, 9.32, 40.73], [-2.86, 3.81, 40.53], [-2.68, 0.75, 40.38], [-4.88, 1.13, 39.61], [-6.37, 8.93, 38.3], [-2.4, 4.39, 37.47], [-2.23, 1.35, 37.33], [-5.13, 0.77, 37.19], [-4.24, 8.55, 36.36], [-2.66, 4.03, 35.06], [-1.77, 1.95, 34.23], [-4.67, 1.37, 34.08], [-4.5, 8.18, 33.94], [-0.53, 3.65, 33.12], [-2.01, 1.57, 31.85], [-4.2, 1.97, 31.04], [-4.04, 8.77, 30.87], [-0.78, 3.27, 30.71], [-2.97, 3.65, 29.92], [-4.41, 1.51, 28.71], [-3.58, 9.34, 27.86], [-3.41, 6.33, 27.57], [-3.23, 3.29, 27.53], [-2.32, 1.2, 26.8]], "relaxed_positions_A": [[-6.44, 2.69, 7.44], [-2.51, 2.24, 6.67], [-3.21, 4.13, 7.62], [-5.32, 4.79, 7.19], [-0.32, 8.84, 8.47], [-2.39, 8.83, 7.8], [-3.06, 0.91, 8.25], [-5.22, 0.84, 8.33], [-2.07, 5.45, 9.0], [-6.08, 5.38, 9.09], [-5.28, 7.3, 9.5], [-2.97, 7.52, 9.54], [-2.31, 1.63, 10.17], [-0.02, 1.81, 10.19], [-5.48, 3.97, 10.62], [-3.02, 3.94, 10.68], [-6.11, 8.14, 11.64], [-2.39, 8.08, 11.67], [-3.08, 0.38, 11.98], [-5.35, 0.58, 12.01], [-0.01, 4.71, 12.68], [-2.28, 4.77, 12.87], [-3.03, 6.75, 13.21], [-5.17, 6.68, 13.29], [-2.09, 1.3, 13.82], [-6.11, 1.23, 13.9], [-5.35, 3.2, 14.24], [-3.08, 3.27, 14.43], [-2.28, 7.39, 15.1], [-0.01, 7.59, 15.14], [-5.47, 9.76, 15.46], [-3.02, 9.7, 15.53], [-6.09, 3.99, 16.45], [-2.39, 3.93, 16.52], [-3.08, 6.1, 16.84], [-5.35, 6.3, 16.87], [-0.01, 0.57, 17.55], [-2.28, 0.64, 17.74], [-3.03, 2.61, 18.07], [-5.17, 2.54, 18.15], [-2.09, 7.01, 18.69], [-6.11, 6.94, 18.77], [-5.35, 8.92, 19.1], [-3.08, 8.98, 19.29], [-2.28, 3.26, 19.97], [-0.01, 3.46, 20.0], [-5.49, 5.62, 20.33], [-3.06, 5.53, 20.3], [-6.06, 9.67, 21.37], [-2.43, 9.64, 21.46], [-3.11, 1.98, 21.72], [-5.39, 2.17, 21.75], [-12.25, 6.16, 22.44], [-2.23, 6.29, 22.46], [-3.04, 8.2, 22.95], [-5.18, 8.22, 23.16], [-2.12, 2.97, 23.56], [-6.02, 2.83, 23.7], [-5.48, 4.82, 24.16], [-3.37, 4.79, 23.61], [-2.24, 8.57, 24.88], [-12.28, 8.78, 24.89], [-5.23, 1.43, 25.12], [-2.69, 1.08, 24.92], [-0.29, 2.69, 7.44], [-8.66, 2.24, 6.67], [-9.36, 4.13, 7.62], [-11.48, 4.79, 7.19], [-6.47, 8.84, 8.47], [-8.55, 8.83, 7.8], [-9.21, 0.91, 8.25], [-11.37, 0.84, 8.33], [-8.22, 5.45, 9.0], [-12.23, 5.38, 9.09], [-11.43, 7.3, 9.5], [-9.13, 7.52, 9.54], [-8.46, 1.63, 10.17], [-6.17, 1.81, 10.19], [-11.64, 3.97, 10.62], [-9.17, 3.94, 10.68], [-12.26, 8.14, 11.64], [-8.54, 8.08, 11.67], [-9.24, 0.38, 11.98], [-11.51, 0.58, 12.01], [-6.16, 4.71, 12.68], [-8.43, 4.77, 12.87], [-9.18, 6.75, 13.21], [-11.32, 6.68, 13.29], [-8.24, 1.3, 13.82], [-12.26, 1.23, 13.9], [-11.51, 3.2, 14.24], [-9.24, 3.27, 14.43], [-8.43, 7.39, 15.1], [-6.16, 7.59, 15.14], [-11.62, 9.76, 15.46], [-9.17, 9.7, 15.53], [-12.25, 3.99, 16.45], [-8.55, 3.93, 16.52], [-9.24, 6.1, 16.84], [-11.51, 6.3, 16.87], [-6.16, 0.57, 17.55], [-8.43, 0.64, 17.74], [-9.18, 2.61, 18.07], [-11.32, 2.54, 18.15], [-8.24, 7.01, 18.69], [-12.26, 6.94, 18.77], [-11.51, 8.92, 19.1], [-9.24, 8.98, 19.29], [-8.43, 3.26, 19.97], [-6.16, 3.46, 20.0], [-11.63, 5.61, 20.3], [-9.2, 5.54, 20.33], [-12.27, 9.74, 21.32], [-8.54, 9.68, 21.36], [-9.21, 2.03, 21.8], [-11.49, 2.21, 21.67], [-6.09, 6.24, 22.45], [-8.37, 6.32, 22.48], [-9.19, 8.26, 22.82], [-11.32, 8.18, 22.94], [-8.2, 2.83, 23.73], [-12.27, 2.92, 23.54], [-11.53, 4.8, 24.13], [-9.39, 4.7, 23.61], [-8.42, 8.88, 24.69], [-6.19, 9.2, 25.04], [-11.8, 1.31, 24.81], [-9.41, 1.19, 25.01], [-7.57, 4.08, 44.61], [-6.69, 2.0, 44.02], [-3.48, 6.26, 44.11], [-6.34, 5.7, 43.59], [-5.44, 3.65, 42.78], [-6.98, 1.55, 41.64], [-9.16, 1.95, 40.81], [-5.9, 6.3, 40.61], [-5.73, 3.23, 40.47], [-7.92, 3.62, 39.69], [-9.42, 1.56, 38.39], [-5.45, 6.88, 37.56], [-5.28, 3.83, 37.41], [-8.18, 3.25, 37.27], [-7.29, 1.18, 36.44], [-5.71, 6.51, 35.14], [-4.82, 4.44, 34.31], [-7.72, 3.86, 34.17], [-7.54, 0.81, 34.02], [-3.58, 6.13, 33.2], [-5.09, 4.06, 31.9], [-7.28, 4.45, 31.06], [-7.09, 1.39, 30.94], [-3.86, 5.73, 30.74], [-6.06, 6.13, 29.92], [-7.64, 4.03, 28.73], [-6.58, 1.99, 27.96], [-6.44, 8.77, 27.53], [-6.34, 5.7, 27.47], [-5.38, 3.7, 27.23], [-10.65, 6.55, 44.61], [-9.77, 4.46, 44.02], [-6.56, 8.72, 44.11], [-9.42, 8.16, 43.59], [-8.52, 6.12, 42.78], [-10.06, 4.01, 41.64], [-12.24, 4.41, 40.81], [-8.98, 8.76, 40.61], [-8.81, 5.69, 40.47], [-11.0, 6.08, 39.69], [-0.19, 4.02, 38.39], [-8.53, 9.34, 37.56], [-8.36, 6.3, 37.41], [-11.26, 5.72, 37.27], [-10.36, 3.64, 36.44], [-8.79, 8.97, 35.14], [-7.89, 6.9, 34.31], [-10.8, 6.32, 34.17], [-10.62, 3.28, 34.02], [-6.65, 8.6, 33.2], [-8.16, 6.53, 31.9], [-10.36, 6.9, 31.07], [-10.18, 3.85, 30.93], [-6.93, 8.18, 30.75], [-9.11, 8.58, 29.91], [-10.69, 6.5, 28.7], [-9.75, 4.45, 27.88], [-9.48, 1.38, 27.57], [-9.4, 8.09, 27.48], [-8.55, 6.05, 26.87], [-1.41, 9.01, 44.61], [-0.54, 6.92, 44.02], [-9.63, 1.33, 44.11], [-0.19, 0.77, 43.59], [-11.59, 8.58, 42.78], [-0.83, 6.48, 41.64], [-3.01, 6.88, 40.81], [-12.06, 1.37, 40.61], [-11.88, 8.16, 40.47], [-1.77, 8.54, 39.69], [-3.27, 6.48, 38.39], [-11.6, 1.95, 37.56], [-11.43, 8.76, 37.41], [-2.03, 8.18, 37.27], [-1.13, 6.11, 36.44], [-11.86, 1.58, 35.14], [-10.97, 9.37, 34.31], [-1.57, 8.79, 34.17], [-1.39, 5.74, 34.02], [-9.73, 1.2, 33.2], [-11.22, 8.98, 31.91], [-1.12, 9.36, 31.1], [-0.95, 6.32, 30.92], [-9.98, 0.79, 30.79], [-12.15, 1.18, 29.98], [-1.4, 8.95, 28.71], [-0.54, 6.88, 27.84], [-0.32, 3.85, 27.69], [-0.15, 0.8, 27.61], [-11.6, 8.53, 26.76], [-4.49, 1.62, 44.61], [-3.62, 9.39, 44.02], [-0.4, 3.79, 44.11], [-3.27, 3.23, 43.59], [-2.36, 1.19, 42.78], [-3.9, 8.94, 41.64], [-6.08, 9.34, 40.81], [-2.83, 3.83, 40.61], [-2.65, 0.77, 40.47], [-4.85, 1.15, 39.69], [-6.34, 8.95, 38.39], [-2.37, 4.41, 37.56], [-2.2, 1.37, 37.41], [-5.1, 0.79, 37.27], [-4.21, 8.57, 36.44], [-2.63, 4.05, 35.14], [-1.74, 1.97, 34.31], [-4.64, 1.4, 34.17], [-4.47, 8.21, 34.02], [-0.5, 3.67, 33.2], [-1.99, 1.58, 31.91], [-4.18, 1.97, 31.11], [-4.02, 8.77, 30.93], [-0.76, 3.27, 30.78], [-2.95, 3.65, 29.98], [-4.41, 1.5, 28.76], [-3.57, 9.33, 27.89], [-3.41, 6.31, 27.63], [-3.23, 3.28, 27.6], [-2.33, 1.2, 26.81]], "largest_force_eV_per_A": 0.054}, "notes_on_the_results": {"warnings": ["In the slab of La₂O₂Se, the elements' potentials have shifted from the bulk's by amounts that differ by 0.36 eV, and their mean places its edges."]}, "run_times": ["structure search with the learned potential PET-MAD and D3 (248 atoms): 294 s on 16 vCPUs (AMD EPYC).", "r²SCAN+rVV10 potentials and edges of a bulk crystal in our DFT code, 2 runs (5 to 16 atoms): 5 to 19 s each on 16 vCPUs (AMD EPYC, Intel Xeon).", "HSE06 band edges of a bulk crystal in our DFT code, 2 runs (5 to 16 atoms): 7 to 22 s each on 16 vCPUs (AMD EPYC, Intel Xeon).", "r²SCAN+rVV10 relaxation of a slab in our DFT code, 3 runs (120 to 248 atoms): 140 to 2,104 s each on 16 vCPUs (Intel Xeon).", "r²SCAN+rVV10 single point of a slab in our DFT code, 3 runs (120 to 248 atoms): 64 to 1,142 s each on 16 vCPUs (Intel Xeon)."]}